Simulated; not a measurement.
{"formula": "Ga4GeS7", "space_group": "Pc", "property": "surface energy and band edges", "of": {"face": "(1 1 -1)", "terminations": ["Ga (out of GaS), with S at 0.12 Å, GeS at 0.51 Å, Ga (out of GaGe) at 1.18 Å and 2 S at 1.37 Å beneath it as cut", "Ge (out of GaGe), with S at 0.14 Å, Ga at 0.48 Å, S at 0.89 Å, S (out of GaS) at 1.19 Å and Ga at 1.61 Å beneath it as cut"]}, "method": {"name": "r²SCAN on a slab", "program": "dft"}, "notes": ["The cut isn't flat, but goes round some atoms.", "The cut breaks 5.1 Ga–S (2.29 to 2.34 Å) and 0.9 Ge–S (2.53 Å) bonds per nm², for the two new faces together.", "The slab's two sides differ, so its energy and stress are their means, and any pair of numbers is in the order of the terminations.", "The slab is bare and stoichiometric. A learned potential (PET-OMat) chose its cut.", "The remaining notes are on the crystal's structure and ground state.", "The gap in r²SCAN is typically 20 to 30% too narrow, by our tests."], "caution": "Some of these results are doubtful; see the notes after them.", "values": {"mean_surface_energy_J_per_m2": null, "ionisation_energy_eV": null, "electron_affinity_eV": null}, "structure": {"cell": {"a": 7.221, "b": 6.451, "c": 12.467, "beta": 107.14}, "sites": [["Ga", "2a", 0, 0.0748, 0], ["Ga", "2a", 0.2566, 0.4228, 0.5094], ["Ga", "2a", 0.3794, 0.2497, 0.2459], ["Ga", "2a", 0.5153, 0.0823, 0.0035], ["Ge", "2a", 0.8726, 0.3213, 0.223], ["S", "2a", 0.0976, 0.0572, 0.1937], ["S", "2a", 0.2206, 0.2492, 0.9305], ["S", "2a", 0.3569, 0.4192, 0.6951], ["S", "2a", 0.4866, 0.2566, 0.4415], ["S", "2a", 0.6151, 0.0608, 0.1971], ["S", "2a", 0.7324, 0.2665, 0.95], ["S", "2a", 0.9668, 0.2579, 0.4321]], "relaxed_in": "r²SCAN", "starting_structure": "a guess, made by putting other elements into another crystal's structure, and relaxing or resizing it with learned potentials", "slab": {"atoms": 120, "thickness_A": 23.6, "surface_cell": {"a": 9.68, "b": 12.43, "gamma": 77.7}}}, "ground_state": {"method": "r²SCAN", "program": "dft", "energy_above_hull_meV_per_atom": 7, "magnetic_order": "none"}, "notes_on_the_results": {"notes": ["As cut, the slab has an electric field inside, from a polar cut or from charge that passes between its sides, and it wasn't relaxed. Another termination of this face needn't have one. Such a field tilts a slab's levels, and makes its energy depend on its thickness. So its figures are unreliable, and none is given as a value."], "on_the_method": {"known_error": "None applies, since it gives no value."}}, "run_times": {"this_property": ["The learned potential PET-OMat, first guess at the structure, which DFT may not use (24 atoms): 12 s on 4 vCPUs (AMD EPYC).", "The learned potential PET-OMat, screening and relaxations of candidate slabs, 5 runs: from 71 s (at most 128 atoms, 1 face) to 5.3 min (at most 128 atoms, 15 faces) on 16 vCPUs (AMD EPYC), summing to 14 min.", "r²SCAN relaxation in a fixed cell, 2 runs (6 k-points, cell with vacuum): 53 s (48 atoms, 5 steps) and 92 s (72 atoms, 6 steps) on 16 vCPUs (Intel Xeon).", "r²SCAN single point, 17 runs: from 39 s (48 atoms, 6 k-points, cell with vacuum) to 21 min (120 atoms, 24 k-points, cell with vacuum) on 16 vCPUs (Intel Xeon), summing to 89 min.", "r²SCAN single point, 5 runs: from 47 s (24 atoms, 24 k-points) to 62 s (24 atoms, 32 k-points) on 4 vCPUs (Intel Xeon), summing to 4.7 min.", "r²SCAN single point with band energies (72 atoms, 6 k-points, bands at 17 k-points, cell with vacuum): 2.2 min on 16 vCPUs (Intel Xeon).", "r²SCAN single point with band energies, 2 runs (24 atoms, bands at 1 k-point): 25 s (24 k-points) and 26 s (12 k-points) on 4 vCPUs (Intel Xeon).", "HSE06 single point with band energies (24 atoms, 24 k-points, bands at 2 k-points): 45 s on 32 vCPUs (Intel Xeon).", "HSE06 single point (48 atoms, 2 k-points, cell with vacuum): 66 s on 16 vCPUs (Intel Xeon).", "Together these used 30 vCPU-hours.", "These runs were for 7 cuts of its faces together."]}}